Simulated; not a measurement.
{"formula": "Sr2In7Ge", "space_group": "P-4m2", "property": "plasma frequency and Fermi velocity", "method": {"name": "r²SCAN", "program": "The DFT code and BoltzTraP2 26.3.1", "known_error": "In our tests on 28 metals, its plasma frequencies missed the measured ones by 13% in the median and were mostly too high, most of all in the magnets Fe and FeSn, at 1.7 and 2.6 times the measured."}, "notes": ["BoltzTraP2 interpolated the bands from 8531 irreducible k-points. The sums over the Fermi surface are at 300 K, without spin–orbit coupling. The plasma frequency is Drude's, unscreened. All electrons are taken to have one mean free path λ, which isn't calculated. Correlations that make electrons heavier are left out."], "structure": {"cell": {"a": 4.944, "c": 11.727}, "sites": [["Sr", "2g", 0, 0.5, 0.261], ["In", "1a", 0, 0, 0], ["In", "1b", 0.5, 0.5, 0], ["In", "1c", 0.5, 0.5, 0.5], ["In", "2g", 0, 0.5, 0.6244], ["In", "2g", 0, 0.5, 0.8624], ["Ge", "1d", 0, 0, 0.5]], "relaxed_in": "r²SCAN", "starting_structure": "a guess, made by putting other elements into a known structure and scaling its cell"}, "values": {"plasma_frequency_eV": 3.92, "rms_fermi_velocity_1e5_m_per_s": 8.15, "resistivity_times_mean_free_path_1e-16_ohm_m2": 28.7, "lowest_plasma_frequency_eV": 1.55, "highest_plasma_frequency_eV": 4.68, "resistivity_times_mean_free_path_along_best_axis_1e-16_ohm_m2": 20.6, "resistivity_times_mean_free_path_along_worst_axis_1e-16_ohm_m2": 138}, "ground_state": {"method": "r²SCAN", "program": "dft", "energy_above_hull_meV_per_atom": 48, "magnetic_order": "none"}, "notes_on_the_results": {"notes": ["The plasma frequency is 4.68 eV in the ab plane and 1.55 along c, with a root mean square of 3.92. On their own k-mesh, these sums have 0.25 states per eV and atom at the Fermi level.", "The resistivity times λ is 20.6 × 10⁻¹⁶ Ω m² in the ab plane and 138 along c, with a harmonic mean of 28.7."]}, "run_times": {"this_property": ["r²SCAN single point with band energies (10 atoms, 192 k-points, bands at 40 k-points): 25 s on 4 vCPUs (AMD EPYC).", "r²SCAN single point with band energies, 16 runs (10 atoms, 192 k-points): from 14 s (bands at 84 k-points) to 91 s (bands at 2,133 k-points) on 16 vCPUs (AMD EPYC), summing to 13 min.", "BoltzTraP2, band interpolation and Boltzmann transport, 5 runs (10 atoms): from 5 s (7 bands, 40 irreducible k-points) to 13 s (7 bands, 1,176 irreducible k-points) on 4 vCPUs (AMD EPYC), summing to 38 s.", "BoltzTraP2, band interpolation and Boltzmann transport, 2 runs (10 atoms, 7 bands): 54 s (3,200 irreducible k-points) and 5.2 min (8,531 irreducible k-points) on 32 vCPUs (AMD EPYC).", "Together these used 6.8 vCPU-hours."]}}